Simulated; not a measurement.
{"series": "TaSi2 (C40) with any excess held in solution", "what_changes": "the composition", "about": "These values are gathered from the members' own records, and the series may have further members that aren't given here. A pair of members is compared in the methods that have both. The methods disagree on it if two put it in opposite orders, each by more than any stated margin, and it's otherwise too close to tell if one is within that margin. Signs are counted likewise. A percentage is null where the mean size is within the margin. Agreement between methods doesn't show that they're right.", "quantities": [{"quantity": "the activation energy for carrying Si through the bulk, in the direction where it's least, in eV", "methods_and_checks": ["Plane-wave DFT, on the structures of each member's meta-GGA, which began from a learned potential's search. PBEsol and RPBE are single points. An activation energy is the slope of the net transport's Arrhenius plot at 300 °C, with dilute defects in equilibrium, and includes their formation. In a compound a tracer's can be lower. This method missed its lab check. The main method differed from the measured values of 12 energies of vacancies' formation and migration by 12% on average; 5 elements' activation energies of self-diffusion by 3% on average; 5 elements' diffusion coefficients at high temperatures by a factor of 6.9 on average (all too low); 7 tracers' activation energies in compounds by 27% on average (5 too high); and 4 tracers' diffusion coefficients in compounds by a factor of 110 on average (all too low). Those are in Al, Co, Cu, Mo, MoSi2, Ni2Si, Ni3Al, NiAl, TiAl and W, and we found no firm value for Ru, Rh or Ir. Only the compounds' tracers were outside our limits. Compounds were taken as exactly stoichiometric, though a slight excess of one element can move their energies by more than these misses."], "members": [{"member": "0.2 at.% more Ta", "r²SCAN": 1.51, "PBEsol": 1.64, "RPBE": 1.35}, {"member": "stoichiometric", "r²SCAN": 2.5, "PBEsol": 2.63, "RPBE": 2.24}, {"member": "0.2 at.% more Si", "note": "For the Si antisite with a vacancy: The potential's search left paths untried or unsettled that might be lower.", "r²SCAN": 3.5, "PBEsol": 3.64, "RPBE": 3.13}], "agreement": {"margin": 0.05, "all methods": {"on_each_member's_sign": {"agree": 3, "disagree": 0}, "on_each_pair's_order": {"agree": 3, "disagree": 0}}, "PBEsol against r²SCAN": {"on_each_member's_sign": {"agree": 3, "disagree": 0}, "on_each_pair's_order": {"agree": 3, "disagree": 0}, "mean_difference": 0.133, "mean_absolute_difference_as_percent_of_the_mean_size": 5.3, "mean_absolute_difference_in_changes_between_members_as_percent_of_their_mean_size": 0.5}, "RPBE against r²SCAN": {"on_each_member's_sign": {"agree": 3, "disagree": 0}, "on_each_pair's_order": {"agree": 3, "disagree": 0}, "mean_difference": -0.263, "mean_absolute_difference_as_percent_of_the_mean_size": 10.5, "mean_absolute_difference_in_changes_between_members_as_percent_of_their_mean_size": 10.6}}}, {"quantity": "the activation energy for carrying Ta through the bulk, in the direction where it's least, in eV", "methods_and_checks": ["Plane-wave DFT, on the structures of each member's meta-GGA, which began from a learned potential's search. PBEsol and RPBE are single points. An activation energy is the slope of the net transport's Arrhenius plot at 300 °C, with dilute defects in equilibrium, and includes their formation. In a compound a tracer's can be lower. This method missed its lab check. The main method differed from the measured values of 12 energies of vacancies' formation and migration by 12% on average; 5 elements' activation energies of self-diffusion by 3% on average; 5 elements' diffusion coefficients at high temperatures by a factor of 6.9 on average (all too low); 7 tracers' activation energies in compounds by 27% on average (5 too high); and 4 tracers' diffusion coefficients in compounds by a factor of 110 on average (all too low). Those are in Al, Co, Cu, Mo, MoSi2, Ni2Si, Ni3Al, NiAl, TiAl and W, and we found no firm value for Ru, Rh or Ir. Only the compounds' tracers were outside our limits. Compounds were taken as exactly stoichiometric, though a slight excess of one element can move their energies by more than these misses."], "members": [{"member": "0.2 at.% more Ta", "r²SCAN": 1.66, "PBEsol": 1.63, "RPBE": 1.56}, {"member": "stoichiometric", "r²SCAN": 5.62, "PBEsol": 5.57, "RPBE": 5.13}, {"member": "0.2 at.% more Si", "note": "For the Si antisite with a vacancy: The potential's search left paths untried or unsettled that might be lower.", "r²SCAN": 4.59, "PBEsol": 4.52, "RPBE": 4.28}], "agreement": {"margin": 0.05, "all methods": {"on_each_member's_sign": {"agree": 3, "disagree": 0}, "on_each_pair's_order": {"agree": 3, "disagree": 0}}, "PBEsol against r²SCAN": {"on_each_member's_sign": {"agree": 3, "disagree": 0}, "on_each_pair's_order": {"agree": 3, "disagree": 0}, "mean_difference": -0.05, "mean_absolute_difference_as_percent_of_the_mean_size": 1.3, "mean_absolute_difference_in_changes_between_members_as_percent_of_their_mean_size": 1.0}, "RPBE against r²SCAN": {"on_each_member's_sign": {"agree": 3, "disagree": 0}, "on_each_pair's_order": {"agree": 3, "disagree": 0}, "mean_difference": -0.3, "mean_absolute_difference_as_percent_of_the_mean_size": 7.6, "mean_absolute_difference_in_changes_between_members_as_percent_of_their_mean_size": 9.8}}}, {"quantity": "the activation energy for carrying whole formula units through the bulk, in the direction where it's least, in eV", "methods_and_checks": ["Plane-wave DFT, on the structures of each member's meta-GGA, which began from a learned potential's search. PBEsol and RPBE are single points. An activation energy is the slope of the net transport's Arrhenius plot at 300 °C, with dilute defects in equilibrium, and includes their formation. In a compound a tracer's can be lower. This method missed its lab check. The main method differed from the measured values of 12 energies of vacancies' formation and migration by 12% on average; 5 elements' activation energies of self-diffusion by 3% on average; 5 elements' diffusion coefficients at high temperatures by a factor of 6.9 on average (all too low); 7 tracers' activation energies in compounds by 27% on average (5 too high); and 4 tracers' diffusion coefficients in compounds by a factor of 110 on average (all too low). Those are in Al, Co, Cu, Mo, MoSi2, Ni2Si, Ni3Al, NiAl, TiAl and W, and we found no firm value for Ru, Rh or Ir. Only the compounds' tracers were outside our limits. Compounds were taken as exactly stoichiometric, though a slight excess of one element can move their energies by more than these misses."], "members": [{"member": "0.2 at.% more Ta", "r²SCAN": 1.9, "PBEsol": 1.98, "RPBE": 1.61}, {"member": "stoichiometric", "r²SCAN": 5.62, "PBEsol": 5.57, "RPBE": 5.13}, {"member": "0.2 at.% more Si", "note": "For the Si antisite with a vacancy: The potential's search left paths untried or unsettled that might be lower.", "r²SCAN": 4.59, "PBEsol": 4.52, "RPBE": 4.28}], "agreement": {"margin": 0.05, "all methods": {"on_each_member's_sign": {"agree": 3, "disagree": 0}, "on_each_pair's_order": {"agree": 3, "disagree": 0}}, "PBEsol against r²SCAN": {"on_each_member's_sign": {"agree": 3, "disagree": 0}, "on_each_pair's_order": {"agree": 3, "disagree": 0}, "mean_difference": -0.0133, "mean_absolute_difference_as_percent_of_the_mean_size": 1.7, "mean_absolute_difference_in_changes_between_members_as_percent_of_their_mean_size": 4.0}, "RPBE against r²SCAN": {"on_each_member's_sign": {"agree": 3, "disagree": 0}, "on_each_pair's_order": {"agree": 3, "disagree": 0}, "mean_difference": -0.363, "mean_absolute_difference_as_percent_of_the_mean_size": 9.0, "mean_absolute_difference_in_changes_between_members_as_percent_of_their_mean_size": 5.4}}}]}